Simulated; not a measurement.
{"material": "Imm2 Cu₂GeTe₃(121) on Pnma LaGaO₃(110)", "family": "metals on semiconductors and insulators", "design": {"substrate": "LaGaO3", "film": "Cu2GeTe3", "fit": 1}, "method": "One abrupt interface between two stoichiometric slabs in vacuum, at 0 K, with the film strained to the substrate. Indices are on the axes of each space group's standard setting. Each crystal was relaxed beforehand in r²SCAN+rVV10 in VASP. The learned potential PET-MAD ranked its faces and endings, and with D3 chose the arrangement, and but for magnetic metals and some other magnets set the film's thinning and inner displacements and each slab's far face, which DFT holds as they are. r²SCAN+rVV10 in our DFT code (PAW, 480 eV, dipole correction) relaxed up to 6 Å on each side of the interface, and the same atoms of each slab alone, for up to three pairs of endings. The values are those of the pair with the highest work of separation less the cost of its two cuts, which is the potential's less what the bare slabs gain in DFT. Band edges are those of the unstrained bulk crystals in HSE06, plus any spin–orbit shift from r²SCAN in VASP, lined up by the atoms' potentials in each slab's middle, and followed to the interface along any field there.", "check_against_measurements": {"summary": "The barriers were compared with published measurements on 249 pairs, whatever face was measured and with a pair's two barriers related by its measured gap, and were 0.45 eV off for electrons and 0.53 for holes (root mean square), with the largest misses on wide gaps. Their differences between two substrates under one metal beat predicting none, though for electrons only narrowly without the gaps of over 5 eV, but those between two metals on one substrate didn't: they were 0.44 eV off against 0.38, though 70% of those measured at 0.2 eV or more had the right sign. The works were compared with those of 62 pairs, mostly from liquid drops on ceramics or glass and then raised by 28% (the median by which the solid metals' calculated surface energies exceed their liquids' measured surface tensions), and were 0.76 J/m² too high on average, most of all on nitrides, SiC and diamond, and their differences were worse than predicting none (1.04 against 0.54 J/m²). The dipole is unchecked. Where two metals' barriers were calculated to differ by 0.65 eV or more, the measured difference was typically a third of that, so a ranking of metals is the calculation's, and may not hold in real contacts. The 25 electron barriers that were calculated at 0.6 eV or less, with 1.5 eV or more for holes, were 0.5 eV too low on average. About a fifth of the library was added after this comparison: most of its magnets, ordered alloys and semimetals, every crystal of over 24 atoms, and those with Pr, Nd or a noble gas. Eleven electron barriers with those metals, seven of them Cr's, were then 0.77 eV off, or 0.43 without Cr on BN, which was 2.2 eV too low. Three more were stopped unfinished.", "properties": {"electron barrier": {"bar": "missed, with an error in a change of substrate of 0.63 eV, against a bar of 0.40 and 1.31 for predicting no change", "least_change_taken_as_resolved": "0.65 eV"}, "hole barrier": {"bar": "missed, with an error in a change of substrate of 0.80 eV, against a bar of 0.40 and 1.71 for predicting no change", "least_change_taken_as_resolved": "0.8 eV"}}, "failed": {"a barrier's change between two metals on one substrate": "an error of 0.44 eV, against a bar of 0.40 and 0.38 for predicting no change", "work of separation": "an error in a change of 1.04 J/m², against a bar of 0.45 and 0.54 for predicting no change"}}, "known_limit": "Against measurements of liquid metals on crystals with a gap, this method's works of separation did worse than predicting no change. They are those of ideal, clean faces, and can be many times the measured ones, above all on diamond, SiC and nitrides.", "warnings": ["Nothing tests how far the two crystals would react in time, or whether this interface could be grown. Other faces, endings or oxygen contents can give very different values."], "caution": "Some of these results are doubtful; see the notes after them.", "substrate": {"formula": "LaGaO3", "space_group": "Pnma", "lattice_lengths_A": [5.491, 7.771, 5.51], "face": "(110)", "cells_in_the_ending": 1, "outer_planes_before_relaxing": "LaO₂, O at 0.3 Å, Ga₂ at 1.2 Å, LaO₃ at 2.2 Å (the cut goes through a plane of La₂O₅, and leaves it partly filled, with LaO₂)", "on_the_relaxed_bare_face": "each element's outermost atom lies at a depth of 0.0 Å for O, 0.0 Å for La and 1.0 Å for Ga", "hse06_gap_eV": 5.5, "r2scan_rvv10_gap_without_spin_orbit_coupling_eV": 4.46, "spin_orbit_coupling_included": true, "bare_ionisation_energy_eV": 7.04, "bare_electron_affinity_eV": 1.53}, "film": {"formula": "Cu2GeTe3", "space_group": "Imm2", "lattice_lengths_A": [4.28, 12.592, 5.886], "face": "(121)", "cells_in_the_ending": 1, "outer_planes_before_relaxing": "Te, Ge at 0.3 Å, CuTe at 1.1 Å, CuTe at 2.2 Å", "on_the_relaxed_bare_face": "each element's outermost atom lies at a depth of 0.0 Å for Te, 1.5 Å for Ge and 1.7 Å for Cu", "note": "The lattice lengths are the unstrained crystal's, and the bare levels the strained film's.", "bare_work_function_eV": 4.46}, "fit": "2 cells of Cu₂GeTe₃(121) on 2 of LaGaO₃(110), with [3-1-1] along [1-10], in 104.9 Å² and 228 atoms; the film is strained by +0.6% and −0.3% in the plane and −0.2% along its normal", "values": {"electron_barrier_eV": 1.32, "hole_barrier_eV": 4.19, "work_of_separation_J_per_m2": 0.77, "shortest_distance_across_A": 1.83, "interface_dipole_eV": 1.61}, "standard_errors": {"work_of_separation_J_per_m2": 0.01, "electron_barrier_eV": 0.06, "hole_barrier_eV": 0.06, "interface_dipole_eV": 0.03}, "definitions": {"electron_barrier_eV": "The substrate's conduction edge less the Fermi level.", "hole_barrier_eV": "The Fermi level less the substrate's valence edge.", "work_of_separation_J_per_m2": "The energy to part the interface into two relaxed slabs, with the film still strained.", "shortest_distance_across_A": "The shortest distance between an atom of the substrate and one of the film.", "interface_dipole_eV": "How far joining raises the film's levels against the substrate's, from where a common vacuum level puts them.", "standard_errors": "Rough allowances for tied endings, a field in a slab, charge in r²SCAN's bands or a semimetal's gap on the k-mesh. They aren't statistical, and leave out the method's own error."}, "search": ["the learned potential PET-MAD, with D3's dispersion, relaxed 96 placings of 3 pairs of endings, and has a work of separation of 0.86 J/m² for this one", "LaGaO₃ ends, before relaxing and in one cell of its face, in LaO₂, O at 0.3 Å, Ga₂ at 1.2 Å, LaO₃ at 2.2 Å (the cut goes through a plane of La₂O₅, and leaves it partly filled, with LaO₂)", "Cu₂GeTe₃ ends, before relaxing and in one cell of its face, in Te, Ge at 0.3 Å, CuTe at 1.1 Å, CuTe at 2.2 Å"], "other_endings": ["in the same DFT with LaGaO₃ ending in LaO₂, O at 0.4 Å, Ga₂ at 1.2 Å, LaO₃ at 2.2 Å (the cut goes through a plane of La₂O₅, and leaves it partly filled, with LaO₂), which ranks 0.01 J/m² behind: electron barrier 1.44 eV, hole barrier 4.07 eV, dipole +1.56 eV and work of separation 0.80 J/m², with a bare ionisation energy of 6.97 eV for LaGaO₃ and Ge–O nearest across (its joined cell's furthest atom, of O, moved 2.30 Å; less sure, for a rearranged joined cell and a rearranged bare slab)", "in the same DFT with LaGaO₃ ending in LaO, O₂ at 0.3 Å, Ga₂ at 1.4 Å, LaO₃ at 2.4 Å (the cut goes through a plane of LaO₃, and leaves it partly filled, with LaO), which ranks 0.05 J/m² behind: electron barrier 1.23 eV, hole barrier 4.28 eV, dipole +1.67 eV and work of separation 0.78 J/m², with a bare ionisation energy of 7.07 eV for LaGaO₃ and Ge–O nearest across (its joined cell's furthest atom, of O, moved 2.05 Å; less sure, for a rearranged joined cell and a rearranged bare slab)", "another pair of endings ties with the first, in this ranking or in the potential's alone, so its values could have come first"], "bonding": "shortest distance across 1.83 Å (Ge–O, the film's atom first); contacts within 1.17 times their covalent radii and 0.7 Å of both atoms' shortest: Ge–O 1.9 per nm² at 1.83–1.85 Å, Cu–O 1.0 per nm² at 2.04 Å, Te–Ga 1.0 per nm² at 2.90 Å, Te–La 4.8 per nm² at 3.30–3.63 Å, Cu–La 1.0 per nm² at 3.52 Å", "structure": {"cell_A": [[0.0, 9.515, 0.0], [-11.021, 0.0, 0.0], [0.0, 0.0, 46.08]], "symbols": "O O La O Ga Ga O La O O O O La O Ga Ga O La O O O O La O Ga Ga O La O O O O La O Ga Ga O La O O O O La O Ga Ga O La O O O O La O Ga Ga O La O O O O La O Ga Ga O La O O O O La O Ga Ga O La O O O O La O Ga Ga O La O O O O La O Ga Ga O La O O O O La O Ga Ga O La O O O O La O Ga Ga O La O O O O La O Ga Ga O La O O O O La O Ga Ga O La O O O O La O Ga Ga O La O O O O La O Ga Ga O La O O O O La O Ga Ga O La O O O O La O Ga Ga O La O O Cu Te Cu Te Ge Te Cu Te Cu Te Ge Te Cu Te Cu Te Ge Te Cu Te Cu Te Ge Te Cu Te Cu Te Ge Te Cu Te Cu Te Ge Te Cu Te Cu Te Ge Te Cu Te Cu Te Ge Te", "substrate_atoms": 180, "positions_from_the_learned_potential_A": [[-3.64, 9.0, 6.99], [-0.41, 1.42, 6.77], [-2.68, 1.56, 6.87], [-3.77, 3.72, 6.9], [-2.75, 4.68, 8.02], [-5.27, 0.06, 7.84], [-1.37, 5.79, 8.45], [-2.78, 7.88, 8.88], [-4.25, 1.2, 9.01], [-2.19, 3.13, 8.97], [-5.22, 8.03, 9.0], [-1.55, 0.41, 8.98], [-5.35, 3.27, 8.9], [-4.03, 5.42, 9.2], [-5.57, 6.35, 9.95], [-2.69, 1.59, 10.1], [-1.5, 7.24, 10.92], [-0.03, 9.44, 11.07], [-3.94, 2.73, 11.16], [-0.38, 4.72, 11.05], [-3.12, 0.01, 11.22], [-1.21, 2.03, 11.27], [-2.79, 4.86, 11.32], [-4.27, 6.99, 11.42], [-2.76, 7.94, 12.29], [-5.51, 3.18, 12.29], [-1.23, 8.88, 13.12], [-2.73, 1.53, 13.31], [-4.28, 4.29, 13.36], [-2.37, 6.33, 13.37], [-5.13, 1.63, 13.45], [-1.52, 3.66, 13.45], [-5.48, 6.42, 13.51], [-3.99, 8.58, 13.69], [-5.51, 0.01, 14.53], [-2.76, 4.77, 14.53], [-1.52, 0.95, 15.36], [-0.03, 3.11, 15.55], [-3.99, 5.88, 15.6], [-0.38, 7.91, 15.61], [-3.14, 3.21, 15.69], [-1.23, 5.24, 15.7], [-2.78, 8.01, 15.75], [-4.28, 0.65, 15.93], [-2.76, 1.59, 16.77], [-5.51, 6.35, 16.77], [-1.23, 2.54, 17.61], [-2.73, 4.69, 17.79], [-4.28, 7.46, 17.85], [-2.37, 9.49, 17.85], [-5.13, 4.79, 17.93], [-1.52, 6.82, 17.94], [-5.48, 0.08, 17.99], [-3.99, 2.24, 18.18], [-5.51, 3.18, 19.01], [-2.76, 7.94, 19.01], [-1.52, 4.12, 19.85], [-0.03, 6.28, 20.03], [-3.99, 9.05, 20.09], [-0.38, 1.56, 20.09], [-3.14, 6.38, 20.17], [-1.23, 8.41, 20.18], [-2.78, 1.66, 20.23], [-4.28, 3.82, 20.42], [-2.74, 4.77, 21.25], [-5.52, 0.02, 21.26], [-1.24, 5.74, 22.11], [-2.73, 7.85, 22.21], [-4.3, 1.17, 22.32], [-2.37, 3.18, 22.41], [-5.14, 7.97, 22.43], [-1.52, 0.5, 22.47], [-5.51, 3.28, 22.43], [-3.97, 5.48, 22.62], [-5.47, 6.37, 23.54], [-2.78, 1.61, 23.49], [-1.48, 7.3, 24.35], [-0.08, 9.39, 24.58], [-3.89, 2.78, 24.66], [-0.44, 4.68, 24.51], [-3.29, 0.07, 24.55], [-1.17, 1.95, 24.86], [-2.86, 4.88, 24.69], [-4.18, 6.99, 24.97], [-2.77, 8.02, 25.5], [-5.59, 3.12, 25.69], [-1.83, 8.96, 26.7], [-2.97, 1.46, 26.73], [-5.28, 1.34, 26.45], [-1.75, 3.63, 26.78], [-9.15, 9.0, 6.99], [-5.92, 1.42, 6.77], [-8.19, 1.56, 6.87], [-9.28, 3.72, 6.9], [-8.26, 4.68, 8.02], [-10.78, 0.06, 7.84], [-6.88, 5.79, 8.45], [-8.29, 7.88, 8.88], [-9.76, 1.2, 9.01], [-7.7, 3.13, 8.97], [-10.73, 8.03, 9.0], [-7.06, 0.41, 8.98], [-10.86, 3.27, 8.9], [-9.54, 5.42, 9.2], [-0.06, 6.35, 9.95], [-8.2, 1.59, 10.1], [-7.01, 7.24, 10.92], [-5.54, 9.44, 11.07], [-9.45, 2.73, 11.16], [-5.89, 4.72, 11.05], [-8.63, 0.01, 11.22], [-6.72, 2.03, 11.27], [-8.3, 4.86, 11.32], [-9.78, 6.99, 11.42], [-8.27, 7.94, 12.29], [0.0, 3.18, 12.29], [-6.74, 8.88, 13.12], [-8.24, 1.53, 13.31], [-9.79, 4.29, 13.36], [-7.88, 6.33, 13.37], [-10.64, 1.63, 13.45], [-7.03, 3.66, 13.45], [-10.99, 6.42, 13.51], [-9.5, 8.58, 13.69], [0.0, 0.01, 14.53], [-8.27, 4.77, 14.53], [-7.03, 0.95, 15.36], [-5.54, 3.11, 15.55], [-9.5, 5.88, 15.6], [-5.89, 7.91, 15.61], [-8.65, 3.21, 15.69], [-6.74, 5.24, 15.7], [-8.29, 8.01, 15.75], [-9.79, 0.65, 15.93], [-8.27, 1.59, 16.77], [0.0, 6.35, 16.77], [-6.74, 2.54, 17.61], [-8.24, 4.69, 17.79], [-9.79, 7.46, 17.85], [-7.88, 9.49, 17.85], [-10.64, 4.79, 17.93], [-7.03, 6.82, 17.94], [-10.99, 0.08, 17.99], [-9.5, 2.24, 18.18], [0.0, 3.18, 19.01], [-8.27, 7.94, 19.01], [-7.03, 4.12, 19.85], [-5.54, 6.28, 20.03], [-9.5, 9.05, 20.09], [-5.89, 1.56, 20.09], [-8.65, 6.38, 20.17], [-6.74, 8.41, 20.18], [-8.29, 1.66, 20.23], [-9.79, 3.82, 20.42], [-8.28, 4.76, 21.24], [-0.0, 0.01, 21.27], [-6.77, 5.7, 22.12], [-8.23, 7.83, 22.19], [-9.82, 1.09, 22.37], [-7.96, 3.17, 22.31], [-10.64, 7.98, 22.5], [-7.09, 0.45, 22.4], [-10.97, 3.26, 22.48], [-9.53, 5.42, 22.64], [-10.99, 6.33, 23.57], [-8.31, 1.6, 23.46], [-7.03, 7.28, 24.32], [-5.67, 9.46, 24.54], [-9.5, 2.7, 24.61], [-5.74, 4.69, 24.44], [-8.66, 0.11, 24.79], [-6.75, 2.12, 24.45], [-8.17, 4.8, 24.66], [-9.69, 6.87, 25.02], [-8.32, 7.94, 25.53], [-0.1, 3.32, 25.77], [-7.16, 8.37, 26.87], [-8.26, 1.89, 26.72], [-9.89, 3.48, 27.11], [-7.15, 3.79, 26.54], [-9.25, 0.05, 38.4], [-5.69, 5.92, 39.31], [-7.05, 4.38, 37.79], [-9.47, 4.85, 38.27], [-10.93, 2.91, 37.41], [-7.83, 8.48, 36.78], [-9.32, 6.44, 36.31], [-6.17, 2.75, 36.1], [-7.77, 0.98, 35.21], [-10.11, 1.92, 34.99], [-6.27, 4.65, 34.31], [-8.64, 5.67, 33.97], [-10.14, 3.77, 33.2], [-7.06, 9.34, 33.05], [-8.48, 7.4, 32.1], [-5.31, 3.75, 31.96], [-7.12, 1.85, 31.46], [-9.41, 2.93, 30.89], [-5.44, 5.57, 30.16], [-7.86, 6.24, 29.87], [-9.62, 4.52, 28.81], [-6.18, 1.06, 29.18], [-2.17, 4.13, 28.48], [-4.58, 4.7, 27.88], [-3.74, 4.81, 38.4], [-0.18, 1.16, 39.31], [-1.54, 9.14, 37.79], [-3.95, 0.09, 38.27], [-5.42, 7.67, 37.41], [-2.32, 3.72, 36.78], [-3.81, 1.68, 36.31], [-0.66, 7.5, 36.1], [-2.26, 5.73, 35.21], [-4.6, 6.67, 34.99], [-0.76, 9.41, 34.31], [-3.13, 0.92, 33.97], [-4.63, 8.52, 33.2], [-1.49, 4.7, 33.0], [-2.98, 2.77, 32.24], [-10.8, 8.54, 31.96], [-1.52, 6.64, 31.27], [-3.96, 7.52, 30.94], [-10.74, 0.9, 30.22], [-2.05, 1.93, 29.99], [-3.92, 0.28, 29.91], [-0.62, 6.14, 28.82], [-7.76, 8.47, 28.58], [-10.23, 9.12, 28.08]], "relaxed_positions_A": [[-3.64, 9.0, 6.99], [-0.41, 1.42, 6.77], [-2.68, 1.56, 6.87], [-3.77, 3.72, 6.9], [-2.75, 4.68, 8.02], [-5.27, 0.06, 7.84], [-1.37, 5.79, 8.45], [-2.78, 7.88, 8.88], [-4.25, 1.2, 9.01], [-2.19, 3.13, 8.97], [-5.22, 8.03, 9.0], [-1.55, 0.41, 8.98], [-5.35, 3.27, 8.9], [-4.03, 5.42, 9.2], [-5.57, 6.35, 9.95], [-2.69, 1.59, 10.1], [-1.5, 7.24, 10.92], [-0.03, 9.44, 11.07], [-3.94, 2.73, 11.16], [-0.38, 4.72, 11.05], [-3.12, 0.01, 11.22], [-1.21, 2.03, 11.27], [-2.79, 4.86, 11.32], [-4.27, 6.99, 11.42], [-2.76, 7.94, 12.29], [-5.51, 3.18, 12.29], [-1.23, 8.88, 13.12], [-2.73, 1.53, 13.31], [-4.28, 4.29, 13.36], [-2.37, 6.33, 13.37], [-5.13, 1.63, 13.45], [-1.52, 3.66, 13.45], [-5.48, 6.42, 13.51], [-3.99, 8.58, 13.69], [-5.51, 0.01, 14.53], [-2.76, 4.77, 14.53], [-1.52, 0.95, 15.36], [-0.03, 3.11, 15.55], [-3.99, 5.88, 15.6], [-0.38, 7.91, 15.61], [-3.14, 3.21, 15.69], [-1.23, 5.24, 15.7], [-2.78, 8.01, 15.75], [-4.28, 0.65, 15.93], [-2.76, 1.59, 16.77], [-5.51, 6.35, 16.77], [-1.23, 2.54, 17.61], [-2.73, 4.69, 17.79], [-4.28, 7.46, 17.85], [-2.37, 9.49, 17.85], [-5.13, 4.79, 17.93], [-1.52, 6.82, 17.94], [-5.48, 0.08, 17.99], [-3.99, 2.24, 18.18], [-5.51, 3.18, 19.01], [-2.76, 7.94, 19.01], [-1.52, 4.12, 19.85], [-0.03, 6.28, 20.03], [-3.99, 9.05, 20.09], [-0.38, 1.56, 20.09], [-3.14, 6.38, 20.17], [-1.23, 8.41, 20.18], [-2.78, 1.66, 20.23], [-4.28, 3.82, 20.42], [-2.74, 4.76, 21.26], [-5.52, 0.02, 21.27], [-1.22, 5.73, 22.08], [-2.75, 7.85, 22.23], [-4.29, 1.16, 22.3], [-2.35, 3.15, 22.36], [-5.15, 7.96, 22.43], [-1.52, 0.48, 22.46], [-5.52, 3.27, 22.45], [-3.95, 5.46, 22.64], [-5.49, 6.36, 23.54], [-2.77, 1.62, 23.49], [-1.49, 7.29, 24.33], [-0.08, 9.38, 24.58], [-3.89, 2.8, 24.62], [-0.45, 4.68, 24.5], [-3.29, 0.06, 24.53], [-1.16, 1.94, 24.82], [-2.86, 4.89, 24.74], [-4.18, 7.01, 24.96], [-2.77, 8.02, 25.49], [-5.57, 3.12, 25.7], [-1.8, 8.97, 26.66], [-2.95, 1.45, 26.73], [-5.23, 1.35, 26.43], [-1.73, 3.59, 26.78], [-9.15, 9.0, 6.99], [-5.92, 1.42, 6.77], [-8.19, 1.56, 6.87], [-9.28, 3.72, 6.9], [-8.26, 4.68, 8.02], [-10.78, 0.06, 7.84], [-6.88, 5.79, 8.45], [-8.29, 7.88, 8.88], [-9.76, 1.2, 9.01], [-7.7, 3.13, 8.97], [-10.73, 8.03, 9.0], [-7.06, 0.41, 8.98], [-10.86, 3.27, 8.9], [-9.54, 5.42, 9.2], [-0.06, 6.35, 9.95], [-8.2, 1.59, 10.1], [-7.01, 7.24, 10.92], [-5.54, 9.44, 11.07], [-9.45, 2.73, 11.16], [-5.89, 4.72, 11.05], [-8.63, 0.01, 11.22], [-6.72, 2.03, 11.27], [-8.3, 4.86, 11.32], [-9.78, 6.99, 11.42], [-8.27, 7.94, 12.29], [0.0, 3.18, 12.29], [-6.74, 8.88, 13.12], [-8.24, 1.53, 13.31], [-9.79, 4.29, 13.36], [-7.88, 6.33, 13.37], [-10.64, 1.63, 13.45], [-7.03, 3.66, 13.45], [-10.99, 6.42, 13.51], [-9.5, 8.58, 13.69], [0.0, 0.01, 14.53], [-8.27, 4.77, 14.53], [-7.03, 0.95, 15.36], [-5.54, 3.11, 15.55], [-9.5, 5.88, 15.6], [-5.89, 7.91, 15.61], [-8.65, 3.21, 15.69], [-6.74, 5.24, 15.7], [-8.29, 8.01, 15.75], [-9.79, 0.65, 15.93], [-8.27, 1.59, 16.77], [0.0, 6.35, 16.77], [-6.74, 2.54, 17.61], [-8.24, 4.69, 17.79], [-9.79, 7.46, 17.85], [-7.88, 9.49, 17.85], [-10.64, 4.79, 17.93], [-7.03, 6.82, 17.94], [-10.99, 0.08, 17.99], [-9.5, 2.24, 18.18], [0.0, 3.18, 19.01], [-8.27, 7.94, 19.01], [-7.03, 4.12, 19.85], [-5.54, 6.28, 20.03], [-9.5, 9.05, 20.09], [-5.89, 1.56, 20.09], [-8.65, 6.38, 20.17], [-6.74, 8.41, 20.18], [-8.29, 1.66, 20.23], [-9.79, 3.82, 20.42], [-8.27, 4.76, 21.26], [-0.0, 0.0, 21.28], [-6.75, 5.71, 22.09], [-8.23, 7.83, 22.21], [-9.81, 1.09, 22.36], [-7.94, 3.14, 22.28], [-10.63, 7.97, 22.48], [-7.09, 0.44, 22.4], [-10.96, 3.25, 22.48], [-9.51, 5.41, 22.67], [-10.99, 6.32, 23.55], [-8.3, 1.61, 23.47], [-7.05, 7.27, 24.33], [-5.68, 9.45, 24.58], [-9.5, 2.71, 24.57], [-5.78, 4.69, 24.45], [-8.66, 0.11, 24.76], [-6.74, 2.11, 24.46], [-8.22, 4.82, 24.78], [-9.7, 6.91, 25.01], [-8.32, 7.96, 25.56], [-0.11, 3.32, 25.75], [-7.12, 8.45, 26.84], [-8.26, 1.89, 26.77], [-9.83, 3.56, 27.03], [-7.13, 3.77, 26.55], [-9.24, 0.09, 38.42], [-5.67, 5.95, 39.32], [-7.03, 4.42, 37.81], [-9.45, 4.89, 38.28], [-10.91, 2.95, 37.43], [-7.81, 8.51, 36.79], [-9.3, 6.48, 36.32], [-6.15, 2.78, 36.11], [-7.75, 1.01, 35.22], [-10.1, 1.95, 35.01], [-6.25, 4.69, 34.33], [-8.62, 5.71, 33.99], [-10.11, 3.8, 33.21], [-7.05, 9.37, 33.07], [-8.44, 7.42, 32.1], [-5.26, 3.77, 31.98], [-7.1, 1.9, 31.49], [-9.41, 2.96, 30.87], [-5.41, 5.58, 30.18], [-7.81, 6.26, 29.86], [-9.57, 4.52, 28.8], [-6.15, 1.1, 29.19], [-2.17, 4.11, 28.49], [-4.54, 4.78, 27.84], [-3.73, 4.84, 38.42], [-0.16, 1.2, 39.32], [-1.52, 9.18, 37.81], [-3.94, 0.13, 38.28], [-5.4, 7.71, 37.43], [-2.3, 3.76, 36.79], [-3.79, 1.72, 36.32], [-0.64, 7.54, 36.11], [-2.24, 5.77, 35.22], [-4.59, 6.71, 35.01], [-0.74, 9.44, 34.33], [-3.11, 0.95, 33.99], [-4.62, 8.56, 33.23], [-1.46, 4.74, 33.02], [-2.92, 2.8, 32.25], [-10.76, 8.57, 31.96], [-1.5, 6.68, 31.29], [-3.96, 7.54, 30.97], [-10.72, 0.9, 30.21], [-2.04, 1.89, 30.0], [-3.91, 0.26, 29.9], [-0.59, 6.1, 28.81], [-7.68, 8.49, 28.58], [-10.2, 9.07, 28.08]], "largest_force_eV_per_A": 0.075}, "notes_on_the_results": {"warnings": ["LaGaO₃'s bare levels, and so the dipole, are those of its partly filled plane, and may be far from a real surface's. So may the line-up, where the crystals hardly bond.", "The joined cell has rearranged, moving an atom of O in LaGaO₃ by 2.1 Å, and another search could end elsewhere.", "Alone, the slab of Cu₂GeTe₃ has rearranged, moving an atom of Ge by 1.4 Å. Its bare levels are that slab's, and the work is measured against it."]}, "run_times": ["structure search with the learned potential PET-MAD and D3 (228 atoms): 1,731 s on 16 vCPUs (AMD EPYC).", "r²SCAN+rVV10 potentials and edges of a bulk crystal in our DFT code (20 atoms): 6 s on 16 vCPUs (AMD EPYC).", "HSE06 band edges of a bulk crystal in our DFT code (20 atoms): 12 s on 60 vCPUs (AMD EPYC).", "r²SCAN+rVV10 relaxation of a slab in our DFT code, 7 runs (48 to 228 atoms): 70 to 1,474 s each on 16 vCPUs (AMD EPYC).", "r²SCAN+rVV10 single point of a slab in our DFT code, 4 runs (180 to 228 atoms): 206 to 824 s each on 60 vCPUs (Intel Xeon).", "r²SCAN+rVV10 single point of a slab in our DFT code, 3 runs (48 to 180 atoms): 128 to 374 s each on 16 vCPUs (AMD EPYC)."]}